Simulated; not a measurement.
{"formula": "CsAuPaS3", "space_group": "Cmcm", "property": "effective masses", "method": {"name": "r²SCAN+rVV10 without spin–orbit coupling or phonons, as the bare bands' conductivity masses, averaged over each edge's carriers at 300 K", "program": "The DFT code and BoltzTraP2 26.3.1"}, "notes": ["A carrier's mass is the harmonic mean over directions.", "The distance to the next band is the least at one k-point, among the states within 0.1 eV of the edge.", "The moments are held in their order, which a real crystal may have lost at 300 K. Another order, even of nearly the same energy, can halve or double a heavy mass.", "Values are capped at 50 mₑ. A heavier mass is only rough, and the interpolation's noise can make it far too light.", "In reality an actinide's 5f bands are much changed by spin–orbit coupling and by correlation, which are left out, so the figures for any edge that is made of them are only a rough guide.", "The remaining notes are on the crystal's structure and ground state.", "Few compounds of Pa have been made, so a missing competing phase is likelier than usual.", "A partly filled 5f shell has several states in r²SCAN, and a calculation can end in one that is up to 0.1 eV per atom above the lowest, with another gap and another ranking of the magnetic orders.", "r²SCAN puts the filled 5f levels of protactinium too high and the empty ones too low, so the real gap may be much wider than r²SCAN's.", "With spin–orbit coupling a gap in r²SCAN+rVV10 is usually too narrow, so it needn't be nearer the real one than the gap without.", "r²SCAN+rVV10 can choose the wrong magnetic order, or give one to a crystal that really has none."], "caution": "Some of these results are doubtful; see the notes after them.", "structure": {"cell": {"a": 4.13, "b": 15.243, "c": 10.483}, "sites": [["Cs", "4c", 0, 0.2598, 0.25], ["Au", "4c", 0, 0.5543, 0.25], ["Pa", "4a", 0, 0, 0], ["S", "4c", 0, 0.9448, 0.25], ["S", "8f", 0, 0.3809, 0.5393]], "relaxed_in": "r²SCAN+rVV10", "starting_structure": "a guess, made by putting other elements into a known structure and scaling its cell"}, "values": {"electron_mass_mₑ": 7.8, "electron_masses_by_direction_mₑ": {"along a": 3.5, "along c": 19, "along b": 22}, "electron_density_of_states_mass_mₑ": 11, "effective_density_of_conduction_states_at_300_K_per_cm3": 8.6e+20, "distance_to_the_next_conduction_band_of_its_spin_eV": 0.0, "hole_mass_mₑ": "over 50", "hole_masses_by_direction_mₑ": {"along a": 29, "along c": "over 50", "along b": "over 50"}, "hole_density_of_states_mass_mₑ": 25, "effective_density_of_valence_states_at_300_K_per_cm3": 3.1e+21, "distance_to_the_next_valence_band_of_its_spin_eV": 0.0}, "ground_state": {"method": "r²SCAN+rVV10", "program": "dft", "energy_above_hull_meV_per_atom": 114, "magnetic_order": "antiferromagnetic"}, "notes_on_the_results": {"notes": ["Holes: 28.7 mₑ along a, 71 along c and 710 along b, with a harmonic mean of 60. Their density-of-states mass, with all bands and valleys, is 24.9 mₑ. At the edge's own wavevector, the next band of its spin lies 0.01 eV lower. Among the states within 0.1 eV of the edge, that vertical distance falls to zero.", "The gap of these bands, 0.76 eV, is well under HSE06's, 2.31, so their edges may be other states than the real ones, or have other shapes.", "The magnetic cell is twice as large as the crystal's primitive cell. That folds the bands, so the next band can be the same one, brought from another wavevector.", "The remaining notes are on the crystal's structure and ground state.", "The ground state's moments on protactinium are the spins alone, without the orbital moments that spin–orbit coupling brings. The real moments on protactinium, and their order, may be quite different, or they may vanish."], "on_the_method": {"known_error": "We have no test on magnets or on bands as narrow as its electrons' and holes', whose masses depend strongly on the functional, and whose real carriers often hop as small polarons."}}, "run_times": {"this_property": ["r²SCAN+rVV10 single point with band energies, 6 runs (24 atoms, 60 k-points, spin-polarised): from 57 s (bands at 2 k-points) to 5.2 min (bands at 320 k-points) on 16 vCPUs (Intel Xeon), summing to 17 min.", "BoltzTraP2, band interpolation and Boltzmann transport (24 atoms, 24 bands, 326 irreducible k-points): 6 s on 4 vCPUs (AMD EPYC).", "Together these used 4.6 vCPU-hours."]}}